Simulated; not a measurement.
{"series": "Pairs of a vacancy of O with a defect on a site of Si in orthorhombic Si2N2O, at the charge 0", "what_changes": "the partner", "about": "These values are gathered from the members' own records, and the series may have further members that aren't given here. A pair of members is compared in the methods that have both. The methods disagree on it if two put it in opposite orders, each by more than any stated margin, and it's otherwise too close to tell if one is within that margin. Signs are counted likewise. A percentage is null where the mean size is within the margin. Agreement between methods doesn't show that they're right.", "quantities": [{"quantity": "the relaxation volume, in Å³", "methods_and_checks": ["Plane-wave PAW DFT, from supercells' stresses, with each method on its own lattice. Against measurements, and as a share of their mean size, HSE06 missed the volumes of 12 dopants in Si, Ge, GaAs and diamond by 20% on average, the pressure shifts of 16 levels in Si, Ge, GaAs and InP by 19%, and the traceless dipoles of 6 defects in Si and diamond by 26%, with every clear sign right. Most of those levels' shifts are largely the band's own. No other host was checked, and so no oxide or nitride."], "members": [{"member": "B on a site of Si", "HSE06": -4.0, "DD-r²SCAN": -4.0, "r²SCAN": -4.1}, {"member": "a vacancy of Si", "HSE06": 3.0, "DD-r²SCAN": 2.9, "r²SCAN": 2.6}], "agreement": {"margin": 0.7, "all methods": {"on_each_member's_sign": {"agree": 2, "disagree": 0}, "on_each_pair's_order": {"agree": 1, "disagree": 0}}, "DD-r²SCAN against HSE06": {"on_each_member's_sign": {"agree": 2, "disagree": 0}, "on_each_pair's_order": {"agree": 1, "disagree": 0}, "mean_difference": -0.05, "mean_absolute_difference_as_percent_of_the_mean_size": 1.4, "mean_absolute_difference_in_changes_between_members_as_percent_of_their_mean_size": 1.4}, "r²SCAN against HSE06": {"on_each_member's_sign": {"agree": 2, "disagree": 0}, "on_each_pair's_order": {"agree": 1, "disagree": 0}, "mean_difference": -0.25, "mean_absolute_difference_as_percent_of_the_mean_size": 7.1, "mean_absolute_difference_in_changes_between_members_as_percent_of_their_mean_size": 4.3}}}]}